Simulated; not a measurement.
{"formula": "La3IrIn5", "space_group": "P-62m", "property": "Bader charges", "method": {"name": "r²SCAN, with Bader's analysis of the density", "program": "our DFT code", "known_error": "In our tests on over 100 crystals, our DFT code's and VASP's mean charges of an element differed by 0.01 e in the median, and by about 0.3 e at most, in perchlorates, where our DFT code's match a calculation with all the electrons."}, "notes": ["Sites are numbered by element in the order of the structure's list, and are given only where an element's atoms differ by 0.05 e or more.", "A Bader charge is not an oxidation state: in a salt it's usually smaller, and in an alloy it also counts how the atoms share the space.", "Our own script averages the atoms' charges, and gives any maximum of the density on a bond between two like atoms of a non-metal or metalloid to those atoms.", "Electrons between the atoms, as in an electride, count as an atom's unless the density has a maximum there.", "The values leave out spin–orbit coupling."], "values": {"mean_charges_e": {"La": 1.37, "Ir": -1.58, "In": -0.51}, "charges_of_unlike_sites_e": {"In1": -1.07, "In2": -0.14}, "mean_basin_volumes_Å3": {"La": 24.6, "Ir": 27.6, "In": 28.0}}, "structure": {"cell": {"a": 7.674, "c": 4.734}, "sites": [["La", "3f", 0.3858, 0, 0], ["Ir", "1a", 0, 0, 0], ["In", "2d", "1/3", "2/3", 0.5], ["In", "3g", 0.7676, 0, 0.5]], "relaxed_in": "r²SCAN", "starting_structure": "a guess, made by putting other elements into another crystal's structure, and relaxing or resizing it with learned potentials"}, "ground_state": {"method": "r²SCAN", "program": "our DFT code", "energy_above_hull_meV_per_atom": 0, "magnetic_order": "none"}, "run_times": {"this_property": ["Our DFT code, r²SCAN single point with Bader charges (9 atoms, 539 k-points): 49 s on 4 vCPUs (AMD EPYC)."]}}